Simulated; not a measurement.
{"formula": "BaHf2O5", "space_group": "C2/m", "property": "infrared spectrum", "method": {"name": "r²SCAN, from the harmonic vibrations at Γ and the Born charges", "program": "dft", "known_error": "In our tests of r²SCAN on 200 measured infrared and Raman lines of 41 crystals, half of the frequencies were within 1.6% and nine in ten within 7%, soft ones worst, but no intensity was compared with a measurement."}, "notes": ["By symmetry, the optical modes are 22Ag + 11Bg, seen in Raman spectra alone; and 12Au + 24Bu, seen in infrared spectra alone.", "Only a few kinds of bond are examined in naming a mode's motion, so it may also stretch others.", "The lines are at their harmonic, transverse frequencies. Stability away from Γ wasn't calculated. Intensities are areas, averaged over directions and for a mole of the formula as it's written. A relative one has the largest as 100, and is null where symmetry forbids the line. Brackets give the direction of the field that is absorbed. Only the main shares of the kinetic energy are given.", "The values leave out spin–orbit coupling.", "The remaining notes are on the crystal's structure and ground state.", "The gap in r²SCAN is typically 20 to 30% too narrow, by our tests."], "caution": "Some of these results are doubtful; see the notes after them.", "values": {"infrared_active_lines": 36, "strongest_line_cm-1": 231, "its_intensity_km_per_mol": 1000, "total_intensity_km_per_mol": 8069, "highest_polar_longitudinal_frequency_cm-1": 818, "lines": [{"frequency_cm-1": 31, "symmetry": "Bu (⊥ b)", "relative_intensity": 4, "raman_active": false, "kinetic_energy": "Ba 71%, Hf 17%"}, {"frequency_cm-1": 50, "symmetry": "Bu (⊥ b)", "relative_intensity": 1, "raman_active": false, "kinetic_energy": "Ba 65%, Hf 32%"}, {"frequency_cm-1": 69, "symmetry": "Ag", "relative_intensity": null, "raman_active": true, "kinetic_energy": "Hf 70%, Ba 21%"}, {"frequency_cm-1": 70, "symmetry": "Au (∥ b)", "relative_intensity": 0, "raman_active": false, "kinetic_energy": "Hf 85%"}, {"frequency_cm-1": 76, "symmetry": "Bu (⊥ b)", "relative_intensity": 0, "raman_active": false, "kinetic_energy": "Ba 45%, Hf 40%"}, {"frequency_cm-1": 76, "symmetry": "Ag", "relative_intensity": null, "raman_active": true, "kinetic_energy": "Ba 82%"}, {"frequency_cm-1": 78, "symmetry": "Bg", "relative_intensity": null, "raman_active": true, "kinetic_energy": "Hf 60%, Ba 35%"}, {"frequency_cm-1": 86, "symmetry": "Au (∥ b)", "relative_intensity": 0, "raman_active": false, "kinetic_energy": "Ba 89%"}, {"frequency_cm-1": 88, "symmetry": "Ag", "relative_intensity": null, "raman_active": true, "kinetic_energy": "Ba 57%, Hf 35%"}, {"frequency_cm-1": 89, "symmetry": "Bg", "relative_intensity": null, "raman_active": true, "kinetic_energy": "Hf 87%"}, {"frequency_cm-1": 97, "symmetry": "Bu (⊥ b)", "relative_intensity": 8, "raman_active": false, "kinetic_energy": "Ba 47%, Hf 39%"}, {"frequency_cm-1": 98, "symmetry": "Au (∥ b)", "relative_intensity": 1, "raman_active": false, "kinetic_energy": "Ba 64%, Hf 32%"}, {"frequency_cm-1": 100, "symmetry": "Bg", "relative_intensity": null, "raman_active": true, "kinetic_energy": "Ba 52%, Hf 46%"}, {"frequency_cm-1": 107, "symmetry": "Bu (⊥ b)", "relative_intensity": 29, "raman_active": false, "kinetic_energy": "Ba 47%, Hf 32%, O 21%"}, {"frequency_cm-1": 113, "symmetry": "Ag", "relative_intensity": null, "raman_active": true, "kinetic_energy": "Hf 68%, Ba 17%, O 15%"}, {"frequency_cm-1": 123, "symmetry": "Au (∥ b)", "relative_intensity": 1, "raman_active": false, "kinetic_energy": "Hf 87%"}, {"frequency_cm-1": 124, "symmetry": "Bu (⊥ b)", "relative_intensity": 0, "raman_active": false, "kinetic_energy": "Hf 50%, Ba 40%"}, {"frequency_cm-1": 134, "symmetry": "Bg", "relative_intensity": null, "raman_active": true, "kinetic_energy": "Hf 93%"}, {"frequency_cm-1": 143, "symmetry": "Bu (⊥ b)", "relative_intensity": 9, "raman_active": false, "kinetic_energy": "Hf 44%, O 36%, Ba 20%"}, {"frequency_cm-1": 146, "symmetry": "Ag", "relative_intensity": null, "raman_active": true, "kinetic_energy": "Hf 84%"}, {"frequency_cm-1": 157, "symmetry": "Ag", "relative_intensity": null, "raman_active": true, "kinetic_energy": "Hf 56%, O 39%"}, {"frequency_cm-1": 158, "symmetry": "Bu (⊥ b)", "relative_intensity": 14, "raman_active": false, "kinetic_energy": "O 79%, Hf 20%"}, {"frequency_cm-1": 163, "symmetry": "Ag", "relative_intensity": null, "raman_active": true, "kinetic_energy": "Hf 73%, O 23%"}, {"frequency_cm-1": 191, "symmetry": "Bu (⊥ b)", "relative_intensity": 2, "raman_active": false, "kinetic_energy": "Hf 69%, O 27%"}, {"frequency_cm-1": 193, "symmetry": "Ag", "relative_intensity": null, "raman_active": true, "kinetic_energy": "Hf 75%, O 25%"}, {"frequency_cm-1": 209, "symmetry": "Bu (⊥ b)", "relative_intensity": 19, "raman_active": false, "kinetic_energy": "O 88%"}, {"frequency_cm-1": 226, "symmetry": "Ag", "relative_intensity": null, "raman_active": true, "kinetic_energy": "O 80%, Hf 18%"}, {"frequency_cm-1": 231, "symmetry": "Au (∥ b)", "relative_intensity": 100, "raman_active": false, "kinetic_energy": "O 87%"}, {"frequency_cm-1": 245, "symmetry": "Au (∥ b)", "relative_intensity": 2, "raman_active": false, "kinetic_energy": "O 99%"}, {"frequency_cm-1": 247, "symmetry": "Bu (⊥ b)", "relative_intensity": 52, "raman_active": false, "kinetic_energy": "O 78%, Hf 21%"}, {"frequency_cm-1": 248, "symmetry": "Ag", "relative_intensity": null, "raman_active": true, "kinetic_energy": "O 70%, Hf 29%"}, {"frequency_cm-1": 249, "symmetry": "Bg", "relative_intensity": null, "raman_active": true, "kinetic_energy": "O 95%"}, {"frequency_cm-1": 260, "symmetry": "Bg", "relative_intensity": null, "raman_active": true, "kinetic_energy": "O 98%"}, {"frequency_cm-1": 262, "symmetry": "Ag", "relative_intensity": null, "raman_active": true, "kinetic_energy": "O 74%, Hf 21%"}, {"frequency_cm-1": 265, "symmetry": "Bu (⊥ b)", "relative_intensity": 15, "raman_active": false, "kinetic_energy": "O 58%, Hf 40%"}, {"frequency_cm-1": 266, "symmetry": "Au (∥ b)", "relative_intensity": 37, "raman_active": false, "kinetic_energy": "O 95%"}, {"frequency_cm-1": 273, "symmetry": "Au (∥ b)", "relative_intensity": 6, "raman_active": false, "kinetic_energy": "O 98%"}, {"frequency_cm-1": 293, "symmetry": "Bg", "relative_intensity": null, "raman_active": true, "kinetic_energy": "O 97%"}, {"frequency_cm-1": 297, "symmetry": "Ag", "relative_intensity": null, "raman_active": true, "kinetic_energy": "O 92%"}, {"frequency_cm-1": 299, "symmetry": "Bu (⊥ b)", "relative_intensity": 5, "raman_active": false, "kinetic_energy": "O 89%"}, {"frequency_cm-1": 299, "symmetry": "Bg", "relative_intensity": null, "raman_active": true, "kinetic_energy": "O 99%"}, {"frequency_cm-1": 302, "symmetry": "Au (∥ b)", "relative_intensity": 0, "raman_active": false, "kinetic_energy": "O 99%"}, {"frequency_cm-1": 320, "symmetry": "Bu (⊥ b)", "relative_intensity": 19, "raman_active": false, "kinetic_energy": "O 92%"}, {"frequency_cm-1": 335, "symmetry": "Ag", "relative_intensity": null, "raman_active": true, "kinetic_energy": "O 94%"}, {"frequency_cm-1": 343, "symmetry": "Ag", "relative_intensity": null, "raman_active": true, "kinetic_energy": "O 88%"}, {"frequency_cm-1": 370, "symmetry": "Bu (⊥ b)", "relative_intensity": 59, "raman_active": false, "kinetic_energy": "O 88%", "motion": "stretches Hf–O"}, {"frequency_cm-1": 377, "symmetry": "Bu (⊥ b)", "relative_intensity": 8, "raman_active": false, "kinetic_energy": "O 96%"}, {"frequency_cm-1": 412, "symmetry": "Bu (⊥ b)", "relative_intensity": 86, "raman_active": false, "kinetic_energy": "O 88%", "motion": "stretches Hf–O"}, {"frequency_cm-1": 417, "symmetry": "Ag", "relative_intensity": null, "raman_active": true, "kinetic_energy": "O 92%", "motion": "stretches Hf–O"}, {"frequency_cm-1": 440, "symmetry": "Au (∥ b)", "relative_intensity": 80, "raman_active": false, "kinetic_energy": "O 95%", "motion": "stretches Hf–O"}, {"frequency_cm-1": 441, "symmetry": "Ag", "relative_intensity": null, "raman_active": true, "kinetic_energy": "O 97%", "motion": "stretches Hf–O"}, {"frequency_cm-1": 449, "symmetry": "Ag", "relative_intensity": null, "raman_active": true, "kinetic_energy": "O 99%", "motion": "stretches Hf–O"}, {"frequency_cm-1": 477, "symmetry": "Bu (⊥ b)", "relative_intensity": 3, "raman_active": false, "kinetic_energy": "O 99%", "motion": "stretches Hf–O"}, {"frequency_cm-1": 479, "symmetry": "Ag", "relative_intensity": null, "raman_active": true, "kinetic_energy": "O 98%", "motion": "stretches Hf–O"}, {"frequency_cm-1": 484, "symmetry": "Bg", "relative_intensity": null, "raman_active": true, "kinetic_energy": "O 97%", "motion": "stretches Hf–O"}, {"frequency_cm-1": 495, "symmetry": "Bu (⊥ b)", "relative_intensity": 9, "raman_active": false, "kinetic_energy": "O 96%", "motion": "stretches Hf–O"}, {"frequency_cm-1": 499, "symmetry": "Bg", "relative_intensity": null, "raman_active": true, "kinetic_energy": "O 99%", "motion": "stretches Hf–O"}, {"frequency_cm-1": 504, "symmetry": "Au (∥ b)", "relative_intensity": 72, "raman_active": false, "kinetic_energy": "O 99%", "motion": "stretches Hf–O"}, {"frequency_cm-1": 568, "symmetry": "Bu (⊥ b)", "relative_intensity": 44, "raman_active": false, "kinetic_energy": "O 94%", "motion": "stretches Hf–O"}, {"frequency_cm-1": 570, "symmetry": "Au (∥ b)", "relative_intensity": 6, "raman_active": false, "kinetic_energy": "O 99%", "motion": "stretches Hf–O"}, {"frequency_cm-1": 587, "symmetry": "Ag", "relative_intensity": null, "raman_active": true, "kinetic_energy": "O 95%", "motion": "stretches Hf–O"}, {"frequency_cm-1": 602, "symmetry": "Bg", "relative_intensity": null, "raman_active": true, "kinetic_energy": "O 99%", "motion": "stretches Hf–O"}, {"frequency_cm-1": 613, "symmetry": "Bu (⊥ b)", "relative_intensity": 34, "raman_active": false, "kinetic_energy": "O 95%", "motion": "stretches Hf–O"}, {"frequency_cm-1": 678, "symmetry": "Bu (⊥ b)", "relative_intensity": 27, "raman_active": false, "kinetic_energy": "O 98%", "motion": "stretches Hf–O"}, {"frequency_cm-1": 683, "symmetry": "Ag", "relative_intensity": null, "raman_active": true, "kinetic_energy": "O 93%", "motion": "stretches Hf–O"}, {"frequency_cm-1": 704, "symmetry": "Ag", "relative_intensity": null, "raman_active": true, "kinetic_energy": "O 97%", "motion": "stretches Hf–O"}, {"frequency_cm-1": 717, "symmetry": "Bu (⊥ b)", "relative_intensity": 37, "raman_active": false, "kinetic_energy": "O 97%", "motion": "stretches Hf–O"}, {"frequency_cm-1": 781, "symmetry": "Ag", "relative_intensity": null, "raman_active": true, "kinetic_energy": "O 96%", "motion": "stretches Hf–O"}, {"frequency_cm-1": 797, "symmetry": "Bu (⊥ b)", "relative_intensity": 13, "raman_active": false, "kinetic_energy": "O 98%", "motion": "stretches Hf–O"}]}, "structure": {"cell": {"a": 18.239, "b": 4.098, "c": 9.808, "beta": 102.3}, "sites": [["Ba", "2a", 0, 0, 0], ["Ba", "4i", 0.1484, 0, 0.4995], ["Hf", "4i", 0.2919, 0, 0.1292], ["Hf", "4i", 0.3421, 0, 0.8177], ["Hf", "4i", 0.462, 0, 0.2918], ["O", "2d", 0, 0.5, 0.5], ["O", "4i", 0.0379, 0, 0.7226], ["O", "4i", 0.1765, 0, 0.1612], ["O", "4i", 0.2371, 0, 0.8993], ["O", "4i", 0.297, 0, 0.6213], ["O", "4i", 0.3501, 0, 0.3193], ["O", "4i", 0.3872, 0, 0.0605], ["O", "4i", 0.4489, 0, 0.8077]], "relaxed_in": "r²SCAN", "starting_structure": "a guess, made by putting other elements into another crystal's structure, and relaxing or resizing it with learned potentials"}, "ground_state": {"method": "r²SCAN", "program": "dft", "energy_above_hull_meV_per_atom": 93, "magnetic_order": "none"}, "notes_on_the_results": {"notes": ["The second strongest line, at 412 cm⁻¹, is 86% as strong as the strongest, so a small error could make them change places.", "The Born charges, as means over directions and each element's atoms, are 2.81 for Ba, 4.98 for Hf and −2.55 for O. A line's dipole needn't follow from the mean Born charges, since their principal values run from 4.36 to 6.28 for Hf and from −5.05 to −1.27 for O."]}, "run_times": {"this_property": ["r²SCAN DFPT Γ-point phonons, permittivity and Born charges with their ground state (24 atoms, 24 k-points, further k-points of its own for the field's response): 95 s on 16 vCPUs (AMD EPYC)."]}}